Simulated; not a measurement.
{"series": "Paramagnetic pairs with Zn on a site of Al in α-Al₂O₃, at the charge +1", "what_changes": "its partner (a small v is a vacancy)", "about": "These values are gathered from the members' own records, and the series may have further members that aren't given here. A pair of members is compared in the methods that have both. The methods disagree on it if two put it in opposite orders, each by more than any stated margin, and it's otherwise too close to tell if one is within that margin. Signs are counted likewise. A percentage is null where the mean size is within the margin. Agreement between methods doesn't show that they're right.", "quantities": [{"quantity": "the principal hyperfine coupling of ²⁷Al, for the shell and along the axis where it's largest in HSE06, in MHz", "methods_and_checks": ["These are calculated by DFT in VASP, in HSE06, a dielectric-dependent PBE0, r²SCAN and PBEsol, all at HSE06's static structure, with no spin–orbit coupling. Even in the hybrids, a small isotropic part can be off by tens of per cent or more for that reason, as each record's tests on radicals show. Each cell has one k-point. For the same spin density a coupling goes as 1/S. Against measured couplings, HSE06's median error in size was 7% for nuclei other than transition-metal guests' own, which passed our check, and 39% for those, which missed it: d³ and d⁵ ions were too small, and the d⁷ and d⁸ ions of Co, Ni and Cu too large."], "members": [{"member": "C_Al, S = 1/2", "HSE06": -27.5, "DD-PBE0": -28.3, "r²SCAN": -24.1, "PBEsol": -19.3}, {"member": "Cl_O, S = 1/2", "HSE06": -28.1, "DD-PBE0": -29.3, "r²SCAN": -24.4, "PBEsol": -19.9}, {"member": "Cu_i, S = 1/2", "note": "the PAW file's error in its metal's a is large", "HSE06": -6.25, "DD-PBE0": -6.17, "r²SCAN": -6.1, "PBEsol": -6.17}, {"member": "F_O, S = 1/2", "HSE06": -22.6, "DD-PBE0": -23.5, "r²SCAN": -18.6, "PBEsol": -14.7}, {"member": "Ga_Al, S = 1", "HSE06": -12.3, "DD-PBE0": -13.2, "r²SCAN": -9.81, "PBEsol": -7.81}, {"member": "Ge_Al, S = 1/2", "HSE06": -11.7, "DD-PBE0": -12.4, "r²SCAN": -10.4, "PBEsol": -9.06}, {"member": "H_i, S = 1/2", "HSE06": -25.3, "DD-PBE0": -26.4, "r²SCAN": -21.3, "PBEsol": -16.7}, {"member": "Hf_Al, S = 1/2", "HSE06": -14.3, "DD-PBE0": -16.4, "r²SCAN": -10.5, "PBEsol": -8.53}, {"member": "Mg_Al, S = 3/2", "HSE06": -8.6, "DD-PBE0": -9.05, "r²SCAN": -7.21, "PBEsol": -5.91}, {"member": "N_O, S = 1/2", "note": "never the lowest charge", "HSE06": -21.1, "DD-PBE0": -21.8, "r²SCAN": -21.9, "PBEsol": -18.7}, {"member": "Si_Al, S = 1/2", "HSE06": -11.9, "DD-PBE0": -12.6, "r²SCAN": -10.6, "PBEsol": -9.29}, {"member": "Y_Al, S = 1", "HSE06": -13.6, "DD-PBE0": -14.1, "r²SCAN": -11.7, "PBEsol": -9.34}, {"member": "Zn_Al, S = 3/2", "note": "another state is close", "HSE06": -9.0, "DD-PBE0": -9.68, "r²SCAN": -8.06, "PBEsol": -7.27}, {"member": "Zr_Al, S = 1/2", "note": "a small coupling of Zr is rough", "HSE06": -28.1, "DD-PBE0": -29.6, "r²SCAN": -23.1, "PBEsol": -18.4}], "agreement": {"margin": 1.0, "all methods": {"on_each_member's_sign": {"agree": 14, "disagree": 0}, "on_each_pair's_order": {"agree": 71, "disagree": 3, "too_close_to_tell": 17}}, "DD-PBE0 against HSE06": {"on_each_member's_sign": {"agree": 14, "disagree": 0}, "on_each_pair's_order": {"agree": 82, "disagree": 0, "too_close_to_tell": 9}, "mean_difference": -0.868, "mean_absolute_difference_as_percent_of_the_mean_size": 5.1, "mean_absolute_difference_in_changes_between_members_as_percent_of_their_mean_size": 6.0}, "r²SCAN against HSE06": {"on_each_member's_sign": {"agree": 14, "disagree": 0}, "on_each_pair's_order": {"agree": 78, "disagree": 1, "too_close_to_tell": 12}, "mean_difference": 2.33, "mean_absolute_difference_as_percent_of_the_mean_size": 14.2, "mean_absolute_difference_in_changes_between_members_as_percent_of_their_mean_size": 21.6}, "PBEsol against HSE06": {"on_each_member's_sign": {"agree": 14, "disagree": 0}, "on_each_pair's_order": {"agree": 72, "disagree": 2, "too_close_to_tell": 17}, "mean_difference": 4.95, "mean_absolute_difference_as_percent_of_the_mean_size": 28.8, "mean_absolute_difference_in_changes_between_members_as_percent_of_their_mean_size": 39.0}}}, {"quantity": "the principal hyperfine coupling of ¹⁷O, for the shell and along the axis where it's largest in HSE06, in MHz", "methods_and_checks": ["These are calculated by DFT in VASP, in HSE06, a dielectric-dependent PBE0, r²SCAN and PBEsol, all at HSE06's static structure, with no spin–orbit coupling. Even in the hybrids, a small isotropic part can be off by tens of per cent or more for that reason, as each record's tests on radicals show. Each cell has one k-point. For the same spin density a coupling goes as 1/S. Against measured couplings, HSE06's median error in size was 7% for nuclei other than transition-metal guests' own, which passed our check, and 39% for those, which missed it: d³ and d⁵ ions were too small, and the d⁷ and d⁸ ions of Co, Ni and Cu too large."], "members": [{"member": "C_Al, S = 1/2", "HSE06": -297.0, "DD-PBE0": -315.0, "r²SCAN": -300.0, "PBEsol": -192.0}, {"member": "Cl_O, S = 1/2", "HSE06": -284.0, "DD-PBE0": -303.0, "r²SCAN": -298.0, "PBEsol": -198.0}, {"member": "Cu_i, S = 1/2", "note": "the PAW file's error in its metal's a is large", "HSE06": -65.5, "DD-PBE0": -63.4, "r²SCAN": -77.4, "PBEsol": -70.5}, {"member": "F_O, S = 1/2", "HSE06": -271.0, "DD-PBE0": -295.0, "r²SCAN": -252.0, "PBEsol": -163.0}, {"member": "Ga_Al, S = 1", "HSE06": -116.0, "DD-PBE0": -130.0, "r²SCAN": -106.0, "PBEsol": -71.2}, {"member": "Ge_Al, S = 1/2", "HSE06": -99.8, "DD-PBE0": -109.0, "r²SCAN": -92.9, "PBEsol": -71.0}, {"member": "H_i, S = 1/2", "HSE06": -276.0, "DD-PBE0": -298.0, "r²SCAN": -275.0, "PBEsol": -178.0}, {"member": "Hf_Al, S = 1/2", "HSE06": -162.0, "DD-PBE0": -189.0, "r²SCAN": -141.0, "PBEsol": -95.4}, {"member": "Mg_Al, S = 3/2", "HSE06": -91.2, "DD-PBE0": -98.7, "r²SCAN": -88.5, "PBEsol": -55.9}, {"member": "N_O, S = 1/2", "note": "never the lowest charge", "HSE06": -60.9, "DD-PBE0": -61.7, "r²SCAN": -68.3, "PBEsol": -54.6}, {"member": "Si_Al, S = 1/2", "HSE06": -97.0, "DD-PBE0": -105.0, "r²SCAN": -91.4, "PBEsol": -70.3}, {"member": "Y_Al, S = 1", "HSE06": -140.0, "DD-PBE0": -150.0, "r²SCAN": -140.0, "PBEsol": -92.3}, {"member": "Zn_Al, S = 3/2", "note": "another state is close", "HSE06": -57.9, "DD-PBE0": -65.5, "r²SCAN": -51.1, "PBEsol": -35.9}, {"member": "Zr_Al, S = 1/2", "note": "a small coupling of Zr is rough", "HSE06": -262.0, "DD-PBE0": -284.0, "r²SCAN": -259.0, "PBEsol": -172.0}], "agreement": {"margin": 1.0, "all methods": {"on_each_member's_sign": {"agree": 14, "disagree": 0}, "on_each_pair's_order": {"agree": 79, "disagree": 5, "too_close_to_tell": 7}}, "DD-PBE0 against HSE06": {"on_each_member's_sign": {"agree": 14, "disagree": 0}, "on_each_pair's_order": {"agree": 89, "disagree": 2}, "mean_difference": -13.4, "mean_absolute_difference_as_percent_of_the_mean_size": 8.4, "mean_absolute_difference_in_changes_between_members_as_percent_of_their_mean_size": 9.7}, "r²SCAN against HSE06": {"on_each_member's_sign": {"agree": 14, "disagree": 0}, "on_each_pair's_order": {"agree": 89, "disagree": 1, "too_close_to_tell": 1}, "mean_difference": 2.84, "mean_absolute_difference_as_percent_of_the_mean_size": 4.9, "mean_absolute_difference_in_changes_between_members_as_percent_of_their_mean_size": 11.0}, "PBEsol against HSE06": {"on_each_member's_sign": {"agree": 14, "disagree": 0}, "on_each_pair's_order": {"agree": 82, "disagree": 3, "too_close_to_tell": 6}, "mean_difference": 54.3, "mean_absolute_difference_as_percent_of_the_mean_size": 33.8, "mean_absolute_difference_in_changes_between_members_as_percent_of_their_mean_size": 41.7}}}]}